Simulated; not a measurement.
{"series": "Clusters of 3 atoms on fluorinated α-Al₂O₃(0001), with 15.3 bridging F per nm²", "what_changes": "the metal", "about": "These values are gathered from the members' own records, and the series may have further members that aren't given here. A pair of members is compared in the methods that have both. The methods disagree on it if two put it in opposite orders, each by more than any stated margin, and it's otherwise too close to tell if one is within that margin. Signs are counted likewise. A percentage is null where the mean size is within the margin. Agreement between methods doesn't show that they're right.", "quantities": [{"quantity": "heaped less flat, for the whole cluster (positive if flat is lower), in eV", "methods_and_checks": ["Slab DFT in our DFT code, on the lowest flat and heaped clusters that a search with learned potentials and DFT found. Each semilocal method relaxed those, and any hybrid's or VASP's values are single points. A positive binding is a gain. One that breaks or much stretches a bond of the slab counts as reacted, and is used only where no other was found, or where most clusters react. A cluster is heaped if an atom sits on top of others, or stands over 1.2 Å above one and clearly further from the slab, so an upright one counts. Any other is called flat, and can be tilted, puckered or even three-dimensional. Either may be a saddle. This method missed our own marks against measurements. In r²SCAN+rVV10, dimers' binding on metals had a median error of 47% (0.09 eV; always guessing the measured median gives 34%), too strong in 6 of 14, with the right sign in 10 of 11 changes over 0.1 eV. Lone atoms' binding, nearly all on metals, had a median error of 26% (0.53 eV; always guessing the measured median gives 15%), too strong in 21 of 26, with the right sign in 48 of 62 changes over 0.1 eV. Whether the flat cluster of six is the lower gave the observed wetting in 50 of 59 pairs, and wrongly said 'wets' in 9 and 'does not wet' in 0, while guessing that metals alone are wetted gets 50. No nitride, silica or passivated face was among these. The search can miss a form's lowest cluster, and the slab, its mesh or a sheet's cell can be too small. A search of twice the effort from another seed, on 25 random pairs whose surface mostly stays intact, ended over 0.1 eV lower for 8 of 129 structures and as much higher for 1 (by at most 1.2 eV, or 11% of that one's binding against free atoms). It found 6 forms that the first hadn't, and missed 3. With a denser mesh (and a metal one layer thicker) or a wider sheet, the binding per atom of 12 clusters of four against free atoms moved by at most 0.09 eV (2%). Heaped less flat moved by at most 0.11 eV (10% of its mean size), but for one case whose new search missed the lowest heap, by 2.0 eV."], "members": [{"member": "Cu", "r²SCAN+rVV10": -0.2, "PBEsol": -0.17, "rev-vdW-DF2": -0.1}, {"member": "Ir", "r²SCAN+rVV10": -0.2, "PBEsol": -0.21, "rev-vdW-DF2": -0.12}, {"member": "Mo", "note": "Its flat form's atoms differ in height by 1.1 Å, so that form isn't a level layer.", "r²SCAN+rVV10": -0.02, "PBEsol": 0.02, "rev-vdW-DF2": 0.03}, {"member": "Rh", "r²SCAN+rVV10": -0.12, "PBEsol": -0.09, "rev-vdW-DF2": -0.04}, {"member": "W", "note": "Its flat form's atoms differ in height by 1.2 Å, so that form isn't a level layer.", "r²SCAN+rVV10": 0.0, "PBEsol": 0.0}], "agreement": {"margin": 0.05, "all methods": {"on_each_member's_sign": {"agree": 2, "disagree": 0, "too_close_to_tell": 3}, "on_each_pair's_order": {"agree": 8, "disagree": 0, "too_close_to_tell": 2}}, "PBEsol against r²SCAN+rVV10": {"on_each_member's_sign": {"agree": 3, "disagree": 0, "too_close_to_tell": 2}, "on_each_pair's_order": {"agree": 8, "disagree": 0, "too_close_to_tell": 2}, "mean_difference": 0.018, "mean_absolute_difference_as_percent_of_the_mean_size": 20.4, "mean_absolute_difference_in_changes_between_members_as_percent_of_their_mean_size": 22.4}, "rev-vdW-DF2 against r²SCAN+rVV10": {"on_each_member's_sign": {"agree": 2, "disagree": 0, "too_close_to_tell": 2}, "on_each_pair's_order": {"agree": 5, "disagree": 0, "too_close_to_tell": 1}, "mean_difference": 0.0775, "mean_absolute_difference_as_percent_of_the_mean_size": 57.4, "mean_absolute_difference_in_changes_between_members_as_percent_of_their_mean_size": 24.2}}}, {"quantity": "binding per atom, against lone adatoms, in eV", "methods_and_checks": ["Slab DFT in our DFT code, on the lowest flat and heaped clusters that a search with learned potentials and DFT found. Each semilocal method relaxed those, and any hybrid's or VASP's values are single points. A positive binding is a gain. One that breaks or much stretches a bond of the slab counts as reacted, and is used only where no other was found, or where most clusters react. A cluster is heaped if an atom sits on top of others, or stands over 1.2 Å above one and clearly further from the slab, so an upright one counts. Any other is called flat, and can be tilted, puckered or even three-dimensional. Either may be a saddle. This method missed our own marks against measurements. In r²SCAN+rVV10, dimers' binding on metals had a median error of 47% (0.09 eV; always guessing the measured median gives 34%), too strong in 6 of 14, with the right sign in 10 of 11 changes over 0.1 eV. Lone atoms' binding, nearly all on metals, had a median error of 26% (0.53 eV; always guessing the measured median gives 15%), too strong in 21 of 26, with the right sign in 48 of 62 changes over 0.1 eV. Whether the flat cluster of six is the lower gave the observed wetting in 50 of 59 pairs, and wrongly said 'wets' in 9 and 'does not wet' in 0, while guessing that metals alone are wetted gets 50. No nitride, silica or passivated face was among these. The search can miss a form's lowest cluster, and the slab, its mesh or a sheet's cell can be too small. A search of twice the effort from another seed, on 25 random pairs whose surface mostly stays intact, ended over 0.1 eV lower for 8 of 129 structures and as much higher for 1 (by at most 1.2 eV, or 11% of that one's binding against free atoms). It found 6 forms that the first hadn't, and missed 3. With a denser mesh (and a metal one layer thicker) or a wider sheet, the binding per atom of 12 clusters of four against free atoms moved by at most 0.09 eV (2%). Heaped less flat moved by at most 0.11 eV (10% of its mean size), but for one case whose new search missed the lowest heap, by 2.0 eV."], "members": [{"member": "Cu", "r²SCAN+rVV10": 1.36, "PBEsol": 1.44, "rev-vdW-DF2": 1.2}, {"member": "Ir", "r²SCAN+rVV10": 2.64, "PBEsol": 3.38, "rev-vdW-DF2": 2.97}, {"member": "Mo", "note": "Its flat form's atoms differ in height by 1.1 Å, so that form isn't a level layer.", "r²SCAN+rVV10": 1.37, "PBEsol": 2.53, "rev-vdW-DF2": 2.33}, {"member": "Rh", "r²SCAN+rVV10": 1.85, "PBEsol": 2.65, "rev-vdW-DF2": 2.31}, {"member": "Ru", "note": "Its own record lists doubts.", "r²SCAN+rVV10": 2.18, "PBEsol": 3.0, "rev-vdW-DF2": 2.63}, {"member": "W", "note": "Its flat form's atoms differ in height by 1.2 Å, so that form isn't a level layer.", "r²SCAN+rVV10": 2.7, "PBEsol": 3.75, "rev-vdW-DF2": 3.56}], "agreement": {"margin": 0.04, "all methods": {"on_each_member's_sign": {"agree": 6, "disagree": 0}, "on_each_pair's_order": {"agree": 13, "disagree": 0, "too_close_to_tell": 2}}, "PBEsol against r²SCAN+rVV10": {"on_each_member's_sign": {"agree": 6, "disagree": 0}, "on_each_pair's_order": {"agree": 14, "disagree": 0, "too_close_to_tell": 1}, "mean_difference": 0.775, "mean_absolute_difference_as_percent_of_the_mean_size": 38.4, "mean_absolute_difference_in_changes_between_members_as_percent_of_their_mean_size": 58.6}, "rev-vdW-DF2 against r²SCAN+rVV10": {"on_each_member's_sign": {"agree": 6, "disagree": 0}, "on_each_pair's_order": {"agree": 13, "disagree": 0, "too_close_to_tell": 2}, "mean_difference": 0.483, "mean_absolute_difference_as_percent_of_the_mean_size": 26.6, "mean_absolute_difference_in_changes_between_members_as_percent_of_their_mean_size": 66.4}}}, {"quantity": "energy per atom over the bulk metal, in eV", "methods_and_checks": ["Slab DFT in our DFT code, on the lowest flat and heaped clusters that a search with learned potentials and DFT found. Each semilocal method relaxed those, and any hybrid's or VASP's values are single points. A positive binding is a gain. One that breaks or much stretches a bond of the slab counts as reacted, and is used only where no other was found, or where most clusters react. A cluster is heaped if an atom sits on top of others, or stands over 1.2 Å above one and clearly further from the slab, so an upright one counts. Any other is called flat, and can be tilted, puckered or even three-dimensional. Either may be a saddle. This method missed our own marks against measurements. In r²SCAN+rVV10, dimers' binding on metals had a median error of 47% (0.09 eV; always guessing the measured median gives 34%), too strong in 6 of 14, with the right sign in 10 of 11 changes over 0.1 eV. Lone atoms' binding, nearly all on metals, had a median error of 26% (0.53 eV; always guessing the measured median gives 15%), too strong in 21 of 26, with the right sign in 48 of 62 changes over 0.1 eV. Whether the flat cluster of six is the lower gave the observed wetting in 50 of 59 pairs, and wrongly said 'wets' in 9 and 'does not wet' in 0, while guessing that metals alone are wetted gets 50. No nitride, silica or passivated face was among these. The search can miss a form's lowest cluster, and the slab, its mesh or a sheet's cell can be too small. A search of twice the effort from another seed, on 25 random pairs whose surface mostly stays intact, ended over 0.1 eV lower for 8 of 129 structures and as much higher for 1 (by at most 1.2 eV, or 11% of that one's binding against free atoms). It found 6 forms that the first hadn't, and missed 3. With a denser mesh (and a metal one layer thicker) or a wider sheet, the binding per atom of 12 clusters of four against free atoms moved by at most 0.09 eV (2%). Heaped less flat moved by at most 0.11 eV (10% of its mean size), but for one case whose new search missed the lowest heap, by 2.0 eV."], "members": [{"member": "Cu", "r²SCAN+rVV10": 2.63, "PBEsol": 2.62, "rev-vdW-DF2": 2.29}, {"member": "Ir", "r²SCAN+rVV10": 4.68, "PBEsol": 4.94, "rev-vdW-DF2": 4.57}, {"member": "Mo", "note": "Its flat form's atoms differ in height by 1.1 Å, so that form isn't a level layer.", "r²SCAN+rVV10": 4.47, "PBEsol": 4.58, "rev-vdW-DF2": 4.29}, {"member": "Rh", "r²SCAN+rVV10": 3.74, "PBEsol": 4.01, "rev-vdW-DF2": 3.68}, {"member": "Ru", "note": "Its own record lists doubts.", "r²SCAN+rVV10": 4.32, "PBEsol": 4.75, "rev-vdW-DF2": 4.4}, {"member": "W", "note": "Its flat form's atoms differ in height by 1.2 Å, so that form isn't a level layer.", "r²SCAN+rVV10": 5.48, "PBEsol": 5.39, "rev-vdW-DF2": 5.02}], "agreement": {"margin": 0.04, "all methods": {"on_each_member's_sign": {"agree": 6, "disagree": 0}, "on_each_pair's_order": {"agree": 14, "disagree": 1}}, "PBEsol against r²SCAN+rVV10": {"on_each_member's_sign": {"agree": 6, "disagree": 0}, "on_each_pair's_order": {"agree": 14, "disagree": 1}, "mean_difference": 0.162, "mean_absolute_difference_as_percent_of_the_mean_size": 4.6, "mean_absolute_difference_in_changes_between_members_as_percent_of_their_mean_size": 20.8}, "rev-vdW-DF2 against r²SCAN+rVV10": {"on_each_member's_sign": {"agree": 6, "disagree": 0}, "on_each_pair's_order": {"agree": 14, "disagree": 1}, "mean_difference": -0.178, "mean_absolute_difference_as_percent_of_the_mean_size": 4.9, "mean_absolute_difference_in_changes_between_members_as_percent_of_their_mean_size": 21.0}}}]}